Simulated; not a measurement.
{"material": "Ruddlesden–Popper Ca₅Zr₄O₁₃, stress-free", "wanted": "its energy against competing phases", "series": ["Ruddlesden–Popper A₅Zr₄O₁₃, stress-free: A changes", "Ruddlesden–Popper Ca₅M₄O₁₃, stress-free: M changes", "Ruddlesden–Popper Caₙ₊₁ZrₙO₃ₙ₊₁, stress-free: n changes"], "method": "Plane-wave PAW DFT in VASP 6.6.1 (a patched build, r10), at 0 K and without spin, in a neutral periodic cell, Ca₁₀Zr₈O₂₆. It has a cutoff of 600 eV, mostly the GW potentials, a correction for Pulay stress, and 16 k-points, moved a quarter of a step off Γ. The learned potential PET-MAD searched for distortions from 34 shaken starts, and PBEsol relaxed its lowest minimum. Each functional relaxed the atoms and the lattice itself, and went on downhill wherever a vibration at Γ was unstable, alone or with a strain, whose stiffness was taken from the learned potential. So only distortions with this cell's period were tried. Each other phase has its own search and relaxations, in a cell and on a k-mesh of its own. HSE06's energies are for the r²SCAN+rVV10 structures, as PBEsol's on a fine k-mesh plus the hybrid's change from it on a coarse one.", "definitions": "A formula unit is that of the undoped host, Ca₅Zr₄O₁₃, with its share of any added or missing atoms. Energies have no zero-point or thermal part, and no surfaces. A cell's framework is the bonds of the cations on Zr's sites, up to 1.3 times each one's mean length. The cell counts as its phase while it keeps most of the ideal framework's bonds, gains few others, and keeps roughly its shape, so it may be tilted, distorted, or rebuilt around a dopant. Coordinations are Hoppe's effective ones. Other compounds of these elements, which weren't tried, may lie lower.", "known_errors": ["These energies have no check against measurements for such oxides.", "In four cases, finer k-meshes moved these energies by up to 1.5 meV per formula unit (6% of that difference), and HSE06's by up to 4 meV (1% of that one).", "The learned potential slightly favours polar forms. Of the first 135 cells that were searched again from another seed, two ended lower, by 1 and 4 meV per formula unit. "], "a_formula_unit_could_split_into": {"perovskite CaZrO₃": 4.0, "rock-salt CaO": 1.0}, "its energy over the compounds into which it could split, in meV per formula unit": {"r²SCAN+rVV10": 290.4, "PBEsol": 207.9, "LDA": 277.1, "HSE06": 189.8, "methods_agree_on_the_sign": "yes"}, "each_phase_in_r²SCAN+rVV10": {"Ruddlesden–Popper": {"space_group": "Cmc2_1", "a_b_c_A": [4.017, 4.017, 35.739], "volume_per_formula_unit_A3": 288.23, "mean_bond_A_and_coordination": {"Ca": [2.406, 5.9], "Zr": [2.099, 6.0]}, "framework's_bonds": {"ideal": 48, "lost": 0, "new": 0}, "largest_shift_from_an_ideal_site_A": 0.76, "HSE06_gap_eV": 5.72}, "perovskite CaZrO₃": {"space_group": "Pnma", "a_b_c_A": [4.003, 4.003, 3.995], "volume_per_formula_unit_A3": 63.97, "mean_bond_A_and_coordination": {"Ca": [2.438, 6.3], "Zr": [2.098, 6.0]}, "framework's_bonds": {"ideal": 24, "lost": 0, "new": 0}, "largest_shift_from_an_ideal_site_A": 0.65, "HSE06_gap_eV": 5.68}, "rock-salt CaO": {"space_group": "Fm-3m", "a_b_c_A": [4.777, 4.777, 4.777], "volume_per_formula_unit_A3": 27.25, "mean_bond_A_and_coordination": {"Ca": [2.388, 6.0]}, "framework's_bonds": {"ideal": 48, "lost": 0, "new": 0}, "largest_shift_from_an_ideal_site_A": 0.0, "HSE06_gap_eV": 5.34}}, "run_times": ["a search with the learned potential PET-MAD, 3 runs (16 to 44 atoms): 34 to 214 s each on 16 vCPUs (AMD EPYC).", "PBEsol permittivity and Born charges by perturbation theory in Quantum ESPRESSO (44 atoms): 7,856 s on 32 vCPUs (AMD EPYC).", "PBEsol forces on displaced atoms in Quantum ESPRESSO, 3 runs (44 atoms): 931 to 1,416 s each on 32 vCPUs (AMD EPYC, Intel Xeon)."]}